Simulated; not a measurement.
{"formula": "Sc4In3", "space_group": "R-3", "property": "magnetic ground state among collinear orders", "method": {"name": "r²SCAN", "program": "dft", "known_error": "On metals with no moment on V to Ni or in an f shell in our tests, it told rightly whether a magnet has a net moment or is an antiferromagnet in 4 of 7, gave moments to 7 of 18 that have no magnetic order, and made weak magnets' moments several times too large. Its competing phases and elements may have used any of our builds. Put on one zero, their energies agreed within 0.13 meV per atom in nine of ten, but about one magnetic run in fifty ended in another state."}, "notes": ["The moments are spins alone, and a site's is that within a sphere whose radius is about 0.4 of its atom's shortest bond.", "A label such as Sc1 counts that element's sites, in the structure's order.", "r²SCAN can give a metal moments that are too large, or that the real one lacks, and can choose the wrong order."], "caution": "Some of these results are doubtful; see the notes after them.", "values": {"magnetic_order": "antiferromagnetic", "kind_of_order_is_decided_in_this_method": true, "net_moment_μB_per_formula_unit": 0.0, "site_moments_μB": {"Sc1": [0.7, -0.7], "Sc3": [0.17, -0.17]}, "list_of_orders": [{"order": "parallel spins (0.3 to 0.7 μB on Sc)", "energy_meV_per_magnetic_atom": 0}, {"order": "the ground state's order (spins opposed in all of the Sc1–Sc1 pairs at 6.18 Å)", "energy_meV_per_magnetic_atom": 1.7}, {"order": "spins opposed in none of the Sc1–Sc1 pairs at 6.18 Å and 2/3 of the Sc1–Sc2 pairs at 7.77 Å (0.3 to 0.7 μB on Sc)", "energy_meV_per_magnetic_atom": 7.6}]}, "structure": {"cell": {"a": 13.334, "c": 6.195}, "sites": [["Sc", "3a", 0, 0, 0], ["Sc", "3b", 0, 0, 0.5], ["Sc", "18f", 0.0516, 0.2479, 0.1796], ["In", "18f", 0.0485, 0.2275, 0.6951]], "relaxed_in": "r²SCAN", "starting_structure": "a guess, made by putting other elements into a known structure and scaling its cell"}, "ground_state": {"method": "r²SCAN", "program": "dft", "energy_above_hull_meV_per_atom": 34}, "notes_on_the_results": {"notes": ["By their coarse meshes of k-points, the list's energies can be several meV off.", "Spins are opposed in all of the Sc1–Sc1 pairs at 6.19 Å and in all at 7.97 Å. The spins form alternating (001) layers, 2.1 Å apart.", "This is the lowest state found from seven collinear starts. The list's distances and energies, per magnetic atom, are from rougher runs with fewer k-points, on the structure relaxed from parallel spins. With the two compared states relaxed and with the full k-points, this state lies 4.8 meV per magnetic atom below parallel spins. The list leaves out further states, from +20 up. The atoms that count as magnetic here are 1/8 of the Sc."]}}